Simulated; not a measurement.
{"property": "segregation of a dopant, solute or vacancy to a planar fault", "host": "GaAs", "host_structure": "zinc-blende", "fault": "coherent twin boundary on (1 1 1)", "guest": "B on a site of Ga, neutral", "series": ["Guests on sites of Ga at the coherent twin boundary on (1 1 1) in zinc-blende GaAs"], "definition": "A segregation energy is that of the cell with the guest at a site, less that with it at the reference, 7.8 Å from the fault's middle. A negative one means that the fault binds the guest. The twin is a rotated one, which keeps the crystal's polarity. The record is for this charge alone, which needn't be the stable one.", "method": "r²SCAN in VASP 6.6.1, with plane waves and PAW, in a fixed periodic cell of 240 sites, in which the faults lie 16 Å apart and the guest 13.9 Å from its images. The learned potential PET-MAD, which knows no charge, relaxed 20 starts, with the guest or its neighbours pushed off each site. r²SCAN relaxed every atom, from each ideal site, shaken and without symmetry. It took the PAW files As, Ga and B, and our own optimiser moved the atoms. Any Bader charges are critic2's, on VASP's grid, and any moments are within the PAW spheres. The plane waves had a cutoff of 400 eV, with Gaussian smearing of 0.01 eV, and energies are taken to zero width. The k-mesh was 2×2×1, shifted off Γ. Each final structure was run with and without spin, unless it had closed shells and a gap of over 0.4 eV, and the lower state kept. HSE06 and PBEsol repeated the main sites as single points on r²SCAN's structures, at 400 and 400 eV. The structures were scaled by 1.002 for PBEsol, which brings the pure host to that functional's own volume. HSE06 began from r²SCAN's spin, at the one k-point (¼, ¼, ¼) and with a coarser grid for the orbitals, and its energies add r²SCAN's change from those to its own mesh and grid. There is no spin–orbit coupling, and no vibration or temperature. Neighbours are listed out to 3.00 Å, or to 1.22 times the nearest one's distance if that is more. The clean fault's and the perfect crystal's values are from smaller cells, with their own meshes and cutoffs.", "known_errors": "No segregation energy has been checked against a measurement. Wider or longer cells moved ten guests' energies by 0.003 eV (3%) on average, and at most by 0.019. A search with about three times the starts, and harder shakes, changed one of 32 cases drawn at random by over 0.01 eV: an interstitial H, by 0.08. None of those guests had a lone pair. Any checks and tests that are quoted were made in another program, our DFT code, on like cells. On 33 cases in semiconductors, the two programs' segregation energies differed on average by 0.005 eV (2%) in r²SCAN and 0.004 (2%) in HSE06, and at most by 0.04 of 1.5 eV.", "segregation_energy_on_the_site_nearest_the_fault's_middle_eV": {"r2SCAN": 0.047, "HSE06": 0.043, "PBEsol": 0.041}, "agreement": "The methods agree on the sign. They span 0.006, or 14% of their mean size.", "lowest_site_near_the_fault": {"height_ang": 2.05, "segregation_energy_eV": {"r2SCAN": -0.009, "HSE06": -0.011, "PBEsol": -0.014}}, "sites": [{"height_ang": -1.23, "segregation_energy_eV": {"r2SCAN": 0.047, "HSE06": 0.043, "PBEsol": 0.041}, "r2SCAN": {"without_the_guest": {"stacking": "hexagonal", "neighbours_ang": "3 As at 2.458, 1 As at 2.469"}, "neighbours_ang": "3 As at 2.170, 1 As at 2.193", "move_off_the_site_ang": 0.01, "bader_charge_e": 0.2, "gap_on_a_mesh_that_misses_the_band_edges_eV": 1.72}}, {"height_ang": 2.05, "segregation_energy_eV": {"r2SCAN": -0.009, "HSE06": -0.011, "PBEsol": -0.014}, "r2SCAN": {"without_the_guest": {"stacking": "cubic", "neighbours_ang": "4 As at 2.455"}, "neighbours_ang": "1 As at 2.165, 3 As at 2.172", "move_off_the_site_ang": 0.0, "bader_charge_e": 0.2, "gap_on_a_mesh_that_misses_the_band_edges_eV": 1.74}}, {"height_ang": -4.51, "segregation_energy_eV": {"r2SCAN": 0.006}, "r2SCAN": {"without_the_guest": {"stacking": "cubic", "neighbours_ang": "4 As at 2.456"}, "neighbours_ang": "3 As at 2.172, 1 As at 2.175", "move_off_the_site_ang": 0.01, "bader_charge_e": 0.2, "gap_on_a_mesh_that_misses_the_band_edges_eV": 1.75}}, {"height_ang": 5.33, "segregation_energy_eV": {"r2SCAN": -0.002}, "r2SCAN": {"without_the_guest": {"stacking": "cubic", "neighbours_ang": "4 As at 2.456"}, "neighbours_ang": "1 As at 2.168, 3 As at 2.174", "move_off_the_site_ang": 0.0, "bader_charge_e": 0.2, "gap_on_a_mesh_that_misses_the_band_edges_eV": 1.76}}, {"height_ang": -7.79, "role": "the reference", "stands_at_eV": 0.0, "r2SCAN": {"without_the_guest": {"stacking": "cubic", "neighbours_ang": "4 As at 2.456"}, "neighbours_ang": "1 As at 2.168, 3 As at 2.174", "move_off_the_site_ang": 0.0, "bader_charge_e": 0.2, "gap_on_a_mesh_that_misses_the_band_edges_eV": 1.75}}], "change_in_the_fault's_energy_for_each_percent_of_those_sites_mJ_per_m2": {"about": "It's an estimate for dilute guests spread at random, with no segregation. One part sums the energies on the 3 atomic planes of Ga nearest the fault, and is uncertain by about 0.2, from the reference alone. The other is from the fault's own stress, as each per cent changes the lattice by −0.154%, taken as alike along all axes.", "r2SCAN": 0.0, "its_parts": {"from_the_sites": 0.5, "from_the_lattice": -0.5}}, "relaxation_volume_at_the_reference_from_the_cell's_pressure_r2SCAN_ang3": -21.0, "clean_fault_r2SCAN": {"energy_mJ_per_m2": 24.1, "expansion_along_the_normal_ang": 0.014, "volume_for_each_site_ang3": 22.83}, "perfect_crystal_r2SCAN": {"space_group": "F-43m (216)", "unstrained_cell_to_which_the_indices_refer": {"a_ang": 5.672, "b_ang": 5.672, "c_ang": 5.672, "alpha": 90.0, "beta": 90.0, "gamma": 90.0}, "bulk_modulus_at_fixed_shape_and_sites_GPa": 74, "unstrained_gap_on_its_own_denser_mesh_eV": 0.98}, "structures_r2SCAN": {"about": "The atoms are those nearest the guest, in Å from it, with z along the fault's normal.", "cell_ang": [[12.032, -6.947, 0.0], [0.0, 13.893, 0.0], [0.0, 0.0, 32.775]], "at_a_height_of_-1.23_ang": ["B 0.000 0.000 0.000", "As 1.773 1.023 -0.718", "As 0.000 -2.049 -0.718", "As -1.775 1.024 -0.718", "As -0.001 -0.002 2.193", "Ga 1.954 1.129 -3.198", "Ga -0.001 -2.258 -3.199", "Ga -1.957 1.129 -3.199", "Ga 1.948 3.411 0.017", "Ga 3.928 -0.018 0.017", "Ga -1.980 -3.393 0.017", "Ga -3.928 -0.018 0.017", "Ga -1.949 3.410 0.017", "Ga 1.980 -3.393 0.017", "Ga 1.968 1.135 3.221", "Ga -1.970 1.135 3.221", "Ga -0.001 -2.275 3.221"], "at_the_reference": ["B 0.000 0.000 0.000", "As -0.001 0.000 2.168", "As 1.774 1.025 -0.723", "As -0.001 -2.050 -0.723", "As -1.776 1.025 -0.722", "Ga 1.968 -1.137 3.191", "Ga -1.971 -1.137 3.192", "Ga -0.001 2.274 3.191", "Ga -1.955 1.128 -3.206", "Ga 1.954 1.128 -3.207", "Ga -0.001 -2.257 -3.206", "Ga 3.928 -0.011 0.003", "Ga 1.973 -3.398 0.003", "Ga 1.955 3.409 0.003", "Ga -1.975 -3.398 0.003", "Ga -3.930 -0.011 0.003", "Ga -1.956 3.409 0.003"]}, "run_times": ["r²SCAN relaxation of the perfect crystal, in VASP (2 atoms): 119 s on 16 vCPUs (AMD EPYC).", "r²SCAN relaxation of a fault, with single points of it and of the perfect crystal, in VASP (20 atoms): 1,407 s on 32 vCPUs (AMD EPYC).", "a search of a guest's sites and forms on the learned potential PET-MAD (240 atoms): 107 s on 16 vCPUs (AMD EPYC).", "r²SCAN runs of the wide cell without a guest, in VASP, 2 runs (240 atoms): 966 to 3,618 s each on 32 vCPUs (AMD EPYC).", "r²SCAN relaxation and single point of a guest at one site, in VASP, 5 runs (240 atoms): 3,280 to 5,705 s each on 32 vCPUs (AMD EPYC).", "HSE06 single points on r²SCAN's structures, in VASP, 3 runs (240 atoms): 4,050 to 6,177 s each on 32 vCPUs (AMD EPYC).", "PBEsol search for the perfect crystal's volume, in VASP (2 atoms): 22 s on 16 vCPUs (Intel Xeon).", "PBEsol single points on r²SCAN's structures, in VASP, 3 runs (240 atoms): 463 to 486 s each on 32 vCPUs (AMD EPYC, Intel Xeon)."]}